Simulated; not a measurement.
{"material": "I4/mmm Bi₂O₂Se(112) on I4/mmm BaO₂(110)", "family": "junctions of semiconductors and insulators", "design": {"substrate": "BaO2", "film": "Bi2O2Se", "fit": 1}, "method": "One abrupt interface between two stoichiometric slabs in vacuum, at 0 K, with the film strained to the substrate. Indices are on the axes of each space group's standard setting. Each crystal was relaxed beforehand in r²SCAN+rVV10 in VASP. The learned potential PET-MAD ranked its faces and endings, and with D3 chose the arrangement, and but for magnetic metals and some other magnets set the film's thinning and inner displacements and each slab's far face, which DFT holds as they are. r²SCAN+rVV10 in our DFT code (PAW, 480 eV, dipole correction) relaxed up to 6 Å on each side of the interface, and the same atoms of each slab alone, for up to three pairs of endings. The values are those of the pair with the highest work of separation less the cost of its two cuts, which is the potential's less what the bare slabs gain in DFT. Band edges are those of the unstrained bulk crystals in HSE06, plus any spin–orbit shift, lined up by the atoms' potentials in each slab's middle, and followed to the interface along any field there. The spin–orbit shifts of Bi₂O₂Se are HSE06's own, on that build. They're how far the whole zone's edges move, against the mean potential, when the coupling is turned on. The spin–orbit shifts of BaO₂ are from r²SCAN in VASP. A bare slab's levels follow its field only until a band edge reaches the Fermi level, but the dipole follows it all the way, as the joined cell's levels do.", "check_against_measurements": {"summary": "The valence offsets were compared with published measurements on 103 pairs, whatever face was measured, and the conduction offsets on 40, many of them derived from measured gaps. They were 0.91 and 0.93 eV off (root mean square). Half of the valence offsets were within 0.38 eV, but 19 missed by over 1 eV, and the worst by 3.9 eV. Sorted afterwards, those with a face that is said to be made neutral by a partly filled plane, or with a warning of a field, did no better than predicting no change, and those with a gap of over 6 eV were about 1.2 eV off. The work and the dipole are unchecked. About a fifth of the library was added after this comparison: most of its magnets, ordered alloys and semimetals, every crystal of over 24 atoms, and those with Pr, Nd or a noble gas.", "properties": {"valence offset": {"bar": "missed, with a mean error in a change of 0.92 eV, against a bar of 0.35 and 1.76 for predicting no change", "least_change_taken_as_resolved": "0.95 eV"}, "conduction offset": {"bar": "missed, with a mean error in a change of 0.70 eV, against a bar of 0.35 and 1.42 for predicting no change", "least_change_taken_as_resolved": "0.95 eV"}}}, "known_limit": "Our DFT code often warns that a k-mesh, which is shifted off Γ, lacks the crystal's symmetry. For 107 bulk crystals with that warning, the HSE06 gaps were within 0.1 eV of VASP's. Its effect on the slabs is untested.", "warnings": ["Nothing tests how far the two crystals would react in time, or whether this interface could be grown. Other faces, endings or oxygen contents can give very different values."], "caution": "Some of these results are doubtful; see the notes after them.", "substrate": {"formula": "BaO2", "space_group": "I4/mmm", "lattice_lengths_A": [3.79, 3.79, 6.813], "face": "(110)", "cells_in_the_ending": 1, "outer_planes_before_relaxing": "BaO₂, BaO₂ at 2.7 Å", "on_the_relaxed_bare_face": "each element's outermost atom lies at a depth of 0.0 Å for O and 0.0 Å for Ba", "hse06_gap_eV": 3.86, "r2scan_rvv10_gap_without_spin_orbit_coupling_eV": 2.68, "spin_orbit_coupling_included": true, "bare_ionisation_energy_eV": 4.48, "bare_electron_affinity_eV": 0.63}, "film": {"formula": "Bi2O2Se", "space_group": "I4/mmm", "lattice_lengths_A": [3.884, 3.884, 12.224], "face": "(112)", "cells_in_the_ending": 1, "outer_planes_before_relaxing": "Bi, O₂Se at 0.7 Å, Bi at 1.5 Å, Bi at 2.5 Å", "on_the_relaxed_bare_face": "each element's outermost atom lies at a depth of 0.0 Å for Bi, 0.4 Å for Se and 0.4 Å for O", "note": "The lattice lengths are the unstrained crystal's, and the bare levels the strained film's.", "hse06_gap_eV": 0.86, "r2scan_rvv10_gap_without_spin_orbit_coupling_eV": 0.85, "spin_orbit_coupling_included": true, "bare_ionisation_energy_eV": 5.25, "bare_electron_affinity_eV": 4.39}, "fit": "1 cell of Bi₂O₂Se(112) on 2 of BaO₂(110), with [1-10] along [1-10], in 36.5 Å² and 87 atoms; the film is strained by +1.7% and −2.4% in the plane and +0.5% along its normal", "values": {"valence_offset_eV": 0.53, "conduction_offset_eV": -2.47, "work_of_separation_J_per_m2": 0.62, "shortest_distance_across_A": 2.44, "interface_dipole_eV": 1.34, "alignment": "straddling (type I), with the lower conduction edge in Bi₂O₂Se and the higher valence edge in Bi₂O₂Se"}, "standard_errors": {}, "definitions": {"valence_offset_eV": "The film's valence edge less the substrate's.", "conduction_offset_eV": "The film's conduction edge less the substrate's.", "work_of_separation_J_per_m2": "The energy to part the interface into two relaxed slabs, with the film still strained.", "shortest_distance_across_A": "The shortest distance between an atom of the substrate and one of the film.", "interface_dipole_eV": "How far joining raises the film's levels against the substrate's, from where a common vacuum level puts them."}, "search": ["the learned potential PET-MAD, with D3's dispersion, relaxed 32 placings, and has a work of separation of 0.64 J/m² for this one", "BaO₂ ends, before relaxing and in one cell of its face, in BaO₂, BaO₂ at 2.7 Å", "Bi₂O₂Se ends, before relaxing and in one cell of its face, in Bi, O₂Se at 0.7 Å, Bi at 1.5 Å, Bi at 2.5 Å"], "other_endings": [], "bonding": "shortest distance across 2.44 Å (Bi–O, the film's atom first); contacts within 1.17 times their covalent radii and 0.7 Å of both atoms' shortest: Bi–O 2.7 per nm² at 2.44 Å, O–Ba 5.5 per nm² at 2.99–3.22 Å, Bi–Ba 2.7 per nm² at 3.98 Å", "structure": {"cell_A": [[3.315, 4.213, 0.0], [-5.354, 4.213, 0.0], [0.0, 0.0, 53.76]], "symbols": "Ba O O Ba O O Ba O O Ba O O Ba O O Ba O O Ba O O Ba O O Ba O O Ba O O Ba O O Ba O O Ba O O Ba O O Bi O O Se Bi Bi O O Se Bi Bi O O Se Bi Bi O O Se Bi Bi O O Se Bi Bi O O Se Bi Bi O O Se Bi Bi O O Se Bi Bi O O Se Bi", "substrate_atoms": 42, "positions_from_the_learned_potential_A": [[-1.02, 4.21, 7.22], [-3.11, 5.86, 7.23], [1.08, 2.56, 7.23], [-3.7, 6.32, 9.87], [-0.44, 3.75, 9.83], [-1.6, 4.67, 9.84], [0.0, 0.0, 12.55], [-3.11, 5.86, 12.55], [1.07, 2.57, 12.55], [-3.7, 6.32, 15.23], [-0.43, 3.75, 15.23], [-1.61, 4.67, 15.23], [0.0, 0.0, 17.91], [-3.11, 5.86, 17.91], [1.07, 2.57, 17.91], [1.64, 2.1, 20.61], [-0.42, 3.77, 20.62], [-1.59, 4.68, 20.62], [-1.98, 8.3, 23.5], [-3.12, 5.83, 23.25], [1.09, 2.5, 23.54], [-2.04, 8.42, 7.22], [-2.09, 1.65, 7.23], [0.06, 6.77, 7.23], [0.64, 6.32, 9.87], [-4.77, 3.75, 9.83], [2.73, 4.67, 9.84], [-1.02, 4.21, 12.55], [1.22, 5.86, 12.55], [-3.26, 2.57, 12.55], [0.64, 6.32, 15.23], [-1.45, 7.96, 15.23], [2.73, 4.67, 15.23], [-1.02, 4.21, 17.91], [1.22, 5.86, 17.91], [0.05, 6.78, 17.91], [-2.66, 2.11, 20.57], [-1.45, 7.95, 20.62], [2.74, 4.65, 20.67], [-1.02, 4.28, 23.19], [-2.02, 1.68, 23.05], [-3.19, 2.58, 23.16], [-0.07, 3.04, 46.54], [-0.63, 5.12, 46.19], [-2.23, 3.09, 46.18], [2.73, 4.24, 46.18], [-2.73, 5.13, 45.59], [0.62, 5.9, 44.56], [-3.27, 3.87, 43.79], [-1.64, 5.95, 43.79], [0.23, 2.79, 43.8], [-2.12, 8.06, 43.11], [-1.98, 4.53, 41.99], [-2.52, 6.66, 41.26], [-4.18, 4.56, 41.26], [0.98, 5.61, 41.27], [0.65, 2.48, 40.53], [-1.22, 7.35, 39.47], [0.28, 1.05, 38.75], [1.94, 3.16, 38.75], [-1.58, 4.21, 38.75], [1.41, 5.29, 38.01], [-3.78, 5.95, 36.95], [1.04, 3.87, 36.23], [-0.62, 1.76, 36.23], [-0.82, 7.03, 36.24], [-1.15, 3.89, 35.5], [2.33, 4.55, 34.44], [-1.52, 2.47, 33.71], [0.14, 4.58, 33.71], [-3.37, 5.63, 33.72], [-0.39, 6.71, 32.98], [-0.23, 3.15, 31.92], [-0.76, 5.28, 31.2], [-2.42, 3.18, 31.19], [2.74, 4.23, 31.2], [-2.93, 5.3, 30.54], [0.52, 5.98, 29.32], [-3.32, 3.91, 28.66], [-1.68, 6.0, 28.67], [0.17, 2.85, 28.77], [-2.22, 8.19, 27.95], [-2.21, 4.74, 26.9], [-2.68, 6.82, 26.24], [-4.32, 4.76, 26.22], [0.94, 5.63, 26.27], [0.52, 2.67, 25.95]], "relaxed_positions_A": [[-1.02, 4.21, 7.22], [-3.11, 5.86, 7.23], [1.08, 2.56, 7.23], [-3.7, 6.32, 9.87], [-0.44, 3.75, 9.83], [-1.6, 4.67, 9.84], [0.0, 0.0, 12.55], [-3.11, 5.86, 12.55], [1.07, 2.57, 12.55], [-3.7, 6.32, 15.23], [-0.43, 3.75, 15.23], [-1.61, 4.67, 15.23], [0.0, 0.0, 17.91], [-3.11, 5.86, 17.91], [1.07, 2.57, 17.91], [1.64, 2.09, 20.61], [-0.42, 3.76, 20.6], [-1.58, 4.67, 20.61], [-1.95, 8.28, 23.48], [-3.13, 5.82, 23.24], [1.1, 2.49, 23.57], [-2.04, 8.42, 7.22], [-2.09, 1.65, 7.23], [0.06, 6.77, 7.23], [0.64, 6.32, 9.87], [-4.77, 3.75, 9.83], [2.73, 4.67, 9.84], [-1.02, 4.21, 12.55], [1.22, 5.86, 12.55], [-3.26, 2.57, 12.55], [0.64, 6.32, 15.23], [-1.45, 7.96, 15.23], [2.73, 4.67, 15.23], [-1.02, 4.21, 17.91], [1.22, 5.86, 17.91], [0.05, 6.78, 17.91], [-2.65, 2.11, 20.56], [-1.45, 7.94, 20.61], [2.75, 4.64, 20.66], [-1.01, 4.27, 23.18], [-2.01, 1.65, 23.04], [-3.18, 2.55, 23.16], [-0.1, 3.08, 46.57], [-0.66, 5.17, 46.22], [-2.26, 3.13, 46.21], [2.69, 4.28, 46.21], [-2.76, 5.17, 45.62], [0.59, 5.94, 44.59], [-3.31, 3.91, 43.82], [-1.67, 5.99, 43.82], [0.2, 2.83, 43.83], [-2.16, 8.1, 43.15], [-2.01, 4.58, 42.02], [-2.55, 6.71, 41.29], [-4.21, 4.6, 41.29], [0.95, 5.66, 41.3], [0.62, 2.52, 40.56], [-1.26, 7.39, 39.5], [0.25, 1.1, 38.78], [1.9, 3.21, 38.78], [-1.61, 4.26, 38.78], [1.37, 5.34, 38.04], [-3.81, 5.99, 36.99], [1.0, 3.91, 36.26], [-0.65, 1.81, 36.26], [-0.85, 7.07, 36.27], [-1.18, 3.94, 35.53], [2.3, 4.59, 34.47], [-1.55, 2.51, 33.74], [0.1, 4.62, 33.74], [-3.41, 5.67, 33.75], [-0.43, 6.75, 33.01], [-0.26, 3.19, 31.95], [-0.8, 5.33, 31.23], [-2.45, 3.22, 31.23], [2.71, 4.27, 31.23], [-2.96, 5.33, 30.56], [0.49, 6.02, 29.36], [-3.34, 3.95, 28.69], [-1.71, 6.04, 28.7], [0.13, 2.9, 28.78], [-2.24, 8.21, 27.96], [-2.21, 4.76, 26.94], [-2.69, 6.83, 26.26], [-4.33, 4.77, 26.24], [0.92, 5.66, 26.32], [0.53, 2.67, 25.94]], "largest_force_eV_per_A": 0.02}, "notes_on_the_results": {"warnings": ["The slab of Bi₂O₂Se carries a field, by which its levels are put 0.13 eV lower at the interface than in its middle. The values are less sure for that.", "The comparison with measurements had no search of the whole zone, and took every spin–orbit shift from r²SCAN, so it doesn't test how the edges of Bi₂O₂Se are found here."]}, "run_times": ["structure search with the learned potential PET-MAD and D3 (87 atoms): 155 s on 16 vCPUs (AMD EPYC).", "r²SCAN+rVV10 potentials and edges of a bulk crystal in our DFT code, 2 runs (3 to 5 atoms): 4 to 5 s each on 16 vCPUs (AMD EPYC, Intel Xeon).", "HSE06 band edges of a bulk crystal in our DFT code, 2 runs (3 to 5 atoms): 6 to 8 s each on 16 vCPUs (AMD EPYC).", "r²SCAN+rVV10 relaxation of a slab in our DFT code, 3 runs (42 to 87 atoms): 47 to 394 s each on 16 vCPUs (Intel Xeon).", "r²SCAN+rVV10 single point of a slab in our DFT code, 3 runs (42 to 87 atoms): 29 to 97 s each on 16 vCPUs (Intel Xeon).", "HSE06 band edges of BaO₂, at listed points and over the zone, in our DFT code (3 atoms): 9 s on 16 vCPUs (AMD EPYC).", "HSE06 band edges of Bi₂O₂Se, at listed points and over the zone, in our DFT code (5 atoms): 14 s on 16 vCPUs (AMD EPYC).", "HSE06 band edges of Bi₂O₂Se over the zone, without and with spin–orbit coupling, each started from r²SCAN, in our DFT code (5 atoms): 34 s on 16 vCPUs (Intel Xeon)."]}